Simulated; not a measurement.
{"series": "Adsorption of the hydrides of C, N, O and F on fluorinated monoclinic HfO₂(001), with 7.6 bridging F per nm²", "what_changes": "the element", "about": "These values are gathered from the members' own records, and the series may have further members that aren't given here. A pair of members is compared in the methods that have both. The methods disagree on it if two put it in opposite orders, each by more than any stated margin, and it's otherwise too close to tell if one is within that margin. Signs are counted likewise. A percentage is null where the mean size is within the margin. Agreement between methods doesn't show that they're right.", "quantities": [{"quantity": "adsorption energy, in eV", "methods_and_checks": ["Plane-wave PAW DFT, with one adsorbate in a periodic slab's cell. A learned potential proposed the poses, r²SCAN+rVV10 relaxed the best, and the other functionals took its lowest structure, which they relaxed again on metals and left as it was elsewhere, so another form may be lower in them. Each value is for the lowest structure found in which the adsorbate stays whole, counted from the clean slab and the free adsorbate, and is negative for binding. A member that reacted in every start, or in effect in its lowest structure, is missing. Reactions weren't searched for and no barrier was calculated, so a member with no remark on a lower product may be only metastable too. Members can also differ in their cell, as each one's coverage shows, and unlike surfaces in their slab's thickness and in how fully they're ended."], "members": [{"member": "CH4", "note": "0.9 per nm²; C partly bonded to the surface's Hf at 3.07 Å; counted from a metastable form of the clean slab; its class is unchecked against measurements", "r²SCAN+rVV10": -0.29, "rev-vdW-DF2": -0.19, "RPBE-D3": -0.19, "HSE06-D3": -0.27, "ωB97M-V": -0.3}, {"member": "NH3", "note": "0.9 per nm²; N bonded to the surface's Hf at 2.33 Å, hydrogen-bonded; counted from a metastable form of the clean slab; its class is unchecked against measurements", "r²SCAN+rVV10": -1.59, "rev-vdW-DF2": -1.44, "RPBE-D3": -1.34, "HSE06-D3": -1.53, "ωB97M-V": -1.59}, {"member": "H2O", "note": "0.9 per nm²; O bonded to the surface's Hf at 2.26 Å, hydrogen-bonded; counted from a metastable form of the clean slab; its class is unchecked against measurements", "r²SCAN+rVV10": -1.36, "rev-vdW-DF2": -1.19, "RPBE-D3": -1.02, "HSE06-D3": -1.24, "ωB97M-V": -1.35}], "agreement": {"margin": 0.05, "all methods": {"on_each_member's_sign": {"agree": 3, "disagree": 0}, "on_each_pair's_order": {"agree": 3, "disagree": 0}}, "rev-vdW-DF2 against r²SCAN+rVV10": {"on_each_member's_sign": {"agree": 3, "disagree": 0}, "on_each_pair's_order": {"agree": 3, "disagree": 0}, "mean_difference": 0.14, "mean_absolute_difference_as_percent_of_the_mean_size": 13.0, "mean_absolute_difference_in_changes_between_members_as_percent_of_their_mean_size": 5.4}, "RPBE-D3 against r²SCAN+rVV10": {"on_each_member's_sign": {"agree": 3, "disagree": 0}, "on_each_pair's_order": {"agree": 3, "disagree": 0}, "mean_difference": 0.23, "mean_absolute_difference_as_percent_of_the_mean_size": 21.3, "mean_absolute_difference_in_changes_between_members_as_percent_of_their_mean_size": 18.5}, "HSE06-D3 against r²SCAN+rVV10": {"on_each_member's_sign": {"agree": 3, "disagree": 0}, "on_each_pair's_order": {"agree": 3, "disagree": 0}, "mean_difference": 0.0667, "mean_absolute_difference_as_percent_of_the_mean_size": 6.2, "mean_absolute_difference_in_changes_between_members_as_percent_of_their_mean_size": 7.7}, "ωB97M-V against r²SCAN+rVV10": {"on_each_member's_sign": {"agree": 3, "disagree": 0}, "on_each_pair's_order": {"agree": 3, "disagree": 0}, "mean_difference": 0.0, "mean_absolute_difference_as_percent_of_the_mean_size": 0.6, "mean_absolute_difference_in_changes_between_members_as_percent_of_their_mean_size": 1.5}}}]}